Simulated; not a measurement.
{"formula": "Sr2EuTl3", "space_group": "P4/mmm", "property": "orbital make-up of the electronic states", "method": {"name": "r²SCAN, with Löwdin's projections of the states", "program": "our DFT code", "known_error": "In our tests on 61 crystals, our DFT code and VASP agreed within 0.05 eV on a centre and 1 point on a share nine times in ten, but another choice of orbitals often changes a share by 10 to 60% of itself, and typically moves a centre by 0.1 eV, or by 0.3 for an early metal's d and 0.7 for a metal's p."}, "notes": ["Our DFT code projects the states on free atoms' orbitals, made orthogonal by Löwdin's method, and our own script averages over energy, so counts and shares are approximate.", "A shell's centre is the mean energy of the middle 80% of its filled states, over all its element's atoms, and its marks are the means around their 10% and 90% points. Its count includes its share of the bonds, so a formally empty shell has one too.", "Energies are from the Fermi level, and states are counted down to −12 eV, or −17 for Eu 5d, Tl 6s and Tl 6p. A shell may have gaps between its marks, so its centre is a mean and needn't be a level. Weight in a distant band can pull a mark far out, and the centre too.", "Densities of states are of both spins, and are converged to about 5%, except beside narrow peaks and in dips. Those at the Fermi level are averaged over about 0.1 eV, so beside a steep edge they take in its tail.", "The rest of the states lies in shells that aren't named, such as most elements' outer s, or in no orbital, as between the atoms. Most metals' empty p shells aren't projected on, so their neighbours' counts and shares take in part of that weight.", "The empty d shell of Sr is projected on for the shares, and not for the counts.", "The d shells of Sr and Eu are wide enough to take in part of the neighbours' states, so their weight in the filled states and at the Fermi level can be too high.", "These states are calculated without spin–orbit coupling, which would split Eu 4f and Tl 6p.", "The remaining notes are on the crystal's structure and ground state.", "r²SCAN puts Eu's filled 4f levels too high, which narrows the gap of a compound of divalent Eu or closes it, and its volume can be 5% too small.", "r²SCAN can choose the wrong magnetic order in a metal."], "structure": {"cell": {"a": 4.024, "c": 12.111}, "sites": [["Sr", "2g", 0, 0, 0.3295], ["Eu", "1a", 0, 0, 0], ["Tl", "1d", 0.5, 0.5, 0.5], ["Tl", "2h", 0.5, 0.5, 0.1586]], "relaxed_in": "r²SCAN", "starting_structure": "a guess, made by putting other elements into another crystal's structure, and relaxing or resizing it with learned potentials"}, "values": {"filled_shells": {"Eu 5d": {"electrons_per_atom": 1.5, "centre_eV": -2.74, "lower_mark_eV": -7.1, "upper_mark_eV": -0.3}, "Eu 4f": {"electrons_per_atom": 6.9, "centre_eV": -0.43, "lower_mark_eV": -0.6, "upper_mark_eV": -0.3}, "Tl 6s": {"electrons_per_atom": 1.6, "centre_eV": -6.56, "lower_mark_eV": -7.4, "upper_mark_eV": -4.4}, "Tl 6p": {"electrons_per_atom": 2.4, "centre_eV": -1.27, "lower_mark_eV": -3.6, "upper_mark_eV": -0.3}}, "states_at_the_fermi_level_per_eV_per_atom": 0.58, "mean_states_per_eV_per_atom_in_ranges_from_the_fermi_level": {"−1.5 to 0 eV": 1.45, "−0.3 to 0 eV": 0.75, "0 to 0.3 eV": 0.59, "0 to 1.5 eV": 0.56}, "shares_at_the_fermi_level_percent": {"Tl 6p": 47, "Sr 4d": 19, "Eu 5d": 13, "Eu 4f": 13, "Tl 6s": 4, "the rest": 4}, "states_at_the_fermi_level_per_eV_per_atom_of_its_element": {"Sr 4d": 0.34, "Eu 5d": 0.46, "Eu 4f": 0.45, "Tl 6s": 0.044, "Tl 6p": 0.55}}, "ground_state": {"method": "r²SCAN", "program": "our DFT code", "energy_above_hull_meV_per_atom": 2, "magnetic_order": "antiferromagnetic"}, "notes_on_the_results": {"notes": ["Within 1.5 eV of the Fermi level the density of states, per eV and atom and averaged over about 0.1 eV, is highest (5.01) at −0.40 eV. It stays above half of that from −0.53 to −0.33 eV. Within 1.5 eV of the Fermi level it is lowest (0.48) at +0.45 eV."]}, "run_times": {"this_property": ["Our DFT code, r²SCAN single point with density of states, 2 runs (12 atoms, 135 k-points, 768-point k-mesh for the density of states, spin-polarised): 37 to 76 s each on 16 vCPUs.", "Of these, the runs added for the analysis of the shells (methods run: r²SCAN) used 20 vCPU-minutes.", "Of these, the runs added for the analysis of the Fermi level (methods run: r²SCAN) used 9.9 vCPU-minutes.", "A calculation may also rest on runs that weren't added for it."]}}